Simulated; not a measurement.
{"formula": "Cu2Cr3HfS8", "space_group": "Pmna", "property": "pair of antisites", "of": {"defect": "Cr and Hf on each other's sites", "charge": 0}, "method": {"name": "r²SCAN supercell, relaxed in a fixed cell", "program": "dft", "known_error": "It wasn't checked against measurement; in our tests larger cells changed it by up to 0.52 eV, and may change it by more where the two atoms aren't neighbours or leave their sites."}, "notes": ["Two nearby atoms of unlike elements, from among Cr, Cu and Hf, were exchanged in a ferromagnetic supercell of 56 atoms that repeats every 10.0 Å, and all atoms were relaxed in the fixed cell.", "An element's sites are numbered in the order in which the structure lists them.", "The values leave out spin–orbit coupling.", "The remaining notes are on the crystal's structure and ground state.", "Without a U, r²SCAN can turn an insulating sulfide or selenide with moments into a metal, as r²SCAN did GaV₄S₈ in our tests, though most such metals had no gap in HSE06 either.", "r²SCAN can give a metal moments that are too large, or that the real one lacks, and can choose the wrong order."], "structure": {"cell": {"a": 7.101, "b": 7.036, "c": 9.983}, "sites": [["Cu", "4h", 0, 0.2369, 0.3737], ["Cr", "2a", 0, 0, 0], ["Cr", "4g", 0.25, 0.748, 0.25], ["Hf", "2d", 0, 0.5, 0], ["S", "4h", 0, 0.0215, 0.7603], ["S", "4h", 0, 0.488, 0.747], ["S", "8i", 0.2429, 0.2387, 0.9916]], "relaxed_in": "r²SCAN", "starting_structure": "a guess, made by putting other elements into another crystal's structure, and relaxing or resizing it with learned potentials"}, "values": {"energy_to_exchange_two_nearby_atoms_eV": -0.02}, "ground_state": {"method": "r²SCAN", "program": "dft", "energy_above_hull_meV_per_atom": 0, "magnetic_order": "ferromagnetic"}, "notes_on_the_results": {"notes": ["The cheapest pair is Cr2–Hf (3.53 Å), whose exchange takes −0.02 eV. Since that is below zero, the crystal is lower with some atoms exchanged than in this order.", "The mean distance to the atoms that were nearest to each site goes from 2.42 to 2.53 Å with Hf on Cr2's site (6 S) and from 2.52 to 2.41 Å with Cr on Hf's site (6 S).", "The exchanged atoms' moments: Cr +2.7 μB, against +2.7 on its own site. Each is counted in a sphere whose size follows the atom's shortest bond, so part of a change can come from that.", "A learned potential (PET-OMat) gave DFT its first guesses, and found no other low minimum by pushing the atoms around this pair, leaving aside any in which it goes back. Also relaxed: Cr1–Hf (3.52 Å), 0.15 eV higher. Further pairs were relaxed only with that potential, which puts Cr2–Cu (4.06 Å), Cr2–Cu (4.20 Å), Cr2–Cu (4.16 Å) and 4 more higher, though it can misrank them.", "The remaining notes are on the crystal's structure and ground state.", "The ground state's Fermi level lies about 0.4 eV below a gap of about 0.3 eV, with 2 holes between them for every 28 atoms."]}, "run_times": {"this_property": ["The learned potential PET-OMat, relaxations of a supercell with an antisite pair (56 atoms, 9 defect positions): 35 s on 16 vCPUs (AMD EPYC).", "r²SCAN relaxation in a fixed cell, 3 runs (56 atoms, 16 k-points, spin-polarised, 4 steps): 72 to 86 s each on 16 vCPUs (AMD EPYC), summing to 3.9 min.", "r²SCAN single point, 6 runs (spin-polarised): from 14 s (28 atoms, 32 k-points) to 6.4 min (56 atoms, 128 k-points) on 16 vCPUs (AMD EPYC), summing to 13 min.", "Together these used 4.6 vCPU-hours.", "Its runs, timed or not, include those on the perfect crystal."]}}